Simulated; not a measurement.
{"material": "Pn-3m SiC₂N₄(100) on Fm-3m MgO(100)", "family": "junctions of semiconductors and insulators", "design": {"substrate": "MgO", "film": "SiC2N4", "fit": 1}, "method": "One abrupt interface between two stoichiometric slabs in vacuum, at 0 K, with the film strained to the substrate. Indices are on the axes of each space group's standard setting. Each crystal was relaxed beforehand in r²SCAN+rVV10 in VASP. The learned potential PET-MAD ranked its faces and endings, and with D3 chose the arrangement, and but for magnetic metals and some other magnets set the film's thinning and inner displacements and each slab's far face, which DFT holds as they are. r²SCAN+rVV10 in our DFT code (PAW, 480 eV, dipole correction) relaxed up to 6 Å on each side of the interface, and the same atoms of each slab alone, for up to three pairs of endings. The values are those of the pair with the highest work of separation less the cost of its two cuts, which is the potential's less what the bare slabs gain in DFT. Band edges are those of the unstrained bulk crystals in HSE06, plus any spin–orbit shift from r²SCAN in VASP, lined up by the atoms' potentials in each slab's middle, and followed to the interface along any field there.", "check_against_measurements": {"summary": "The valence offsets were compared with published measurements on 103 pairs, whatever face was measured, and the conduction offsets on 40, many of them derived from measured gaps. They were 0.91 and 0.93 eV off (root mean square). Half of the valence offsets were within 0.38 eV, but 19 missed by over 1 eV, and the worst by 3.9 eV. Sorted afterwards, those with a face that is said to be made neutral by a partly filled plane, or with a warning of a field, did no better than predicting no change, and those with a gap of over 6 eV were about 1.2 eV off. The work and the dipole are unchecked. About a fifth of the library was added after this comparison: most of its magnets, ordered alloys and semimetals, every crystal of over 24 atoms, and those with Pr, Nd or a noble gas.", "properties": {"valence offset": {"bar": "missed, with a mean error in a change of 0.92 eV, against a bar of 0.35 and 1.76 for predicting no change", "least_change_taken_as_resolved": "0.95 eV"}, "conduction offset": {"bar": "missed, with a mean error in a change of 0.70 eV, against a bar of 0.35 and 1.42 for predicting no change", "least_change_taken_as_resolved": "0.95 eV"}}}, "known_limit": "Our DFT code often warns that a k-mesh, which is shifted off Γ, lacks the crystal's symmetry. For 107 bulk crystals with that warning, the HSE06 gaps were within 0.1 eV of VASP's. Its effect on the slabs is untested.", "warnings": ["Nothing tests how far the two crystals would react in time, or whether this interface could be grown. Other faces, endings or oxygen contents can give very different values."], "caution": "Some of these results are doubtful; see the notes after them.", "substrate": {"formula": "MgO", "space_group": "Fm-3m", "lattice_lengths_A": [4.185, 4.185, 4.185], "face": "(100)", "cells_in_the_ending": 1, "outer_planes_before_relaxing": "MgO, MgO at 2.1 Å", "on_the_relaxed_bare_face": "each element's outermost atom lies at a depth of 0.0 Å for O and 0.0 Å for Mg", "hse06_gap_eV": 6.69, "r2scan_rvv10_gap_without_spin_orbit_coupling_eV": 5.78, "spin_orbit_coupling_included": false, "bare_ionisation_energy_eV": 6.3, "bare_electron_affinity_eV": -0.39}, "film": {"formula": "SiC2N4", "space_group": "Pn-3m", "lattice_lengths_A": [6.639, 6.639, 6.639], "face": "(100)", "cells_in_the_ending": 1, "outer_planes_before_relaxing": "N, C at 0.7 Å, N at 1.4 Å, Si at 2.4 Å (the cut goes through a plane of N₂, and leaves it partly filled, with N)", "on_the_relaxed_bare_face": "each element's outermost atom lies at a depth of 0.0 Å for N, 0.1 Å for C and 1.1 Å for Si", "note": "The lattice lengths are the unstrained crystal's, and the bare levels the strained film's.", "hse06_gap_eV": 5.56, "r2scan_rvv10_gap_without_spin_orbit_coupling_eV": 4.79, "spin_orbit_coupling_included": false, "bare_ionisation_energy_eV": 8.94, "bare_electron_affinity_eV": 3.38}, "fit": "1 cell of SiC₂N₄(100) on 5 of MgO(100), with [001] along [01-3], in 43.8 Å² and 132 atoms; the film is strained by −0.3% and −0.3% in the plane and −0.6% along its normal", "values": {"valence_offset_eV": 0.81, "conduction_offset_eV": -0.32, "work_of_separation_J_per_m2": 1.27, "shortest_distance_across_A": 1.67, "interface_dipole_eV": 3.45, "alignment": "straddling (type I), with the lower conduction edge in SiC₂N₄ and the higher valence edge in SiC₂N₄"}, "standard_errors": {}, "definitions": {"valence_offset_eV": "The film's valence edge less the substrate's.", "conduction_offset_eV": "The film's conduction edge less the substrate's.", "work_of_separation_J_per_m2": "The energy to part the interface into two relaxed slabs, with the film still strained.", "shortest_distance_across_A": "The shortest distance between an atom of the substrate and one of the film.", "interface_dipole_eV": "How far joining raises the film's levels against the substrate's, from where a common vacuum level puts them."}, "search": ["the learned potential PET-MAD, with D3's dispersion, relaxed 32 placings, and has a work of separation of 0.75 J/m² for this one", "MgO ends, before relaxing and in one cell of its face, in MgO, MgO at 2.1 Å", "SiC₂N₄ ends, before relaxing and in one cell of its face, in N, C at 0.7 Å, N at 1.4 Å, Si at 2.4 Å (the cut goes through a plane of N₂, and leaves it partly filled, with N)"], "other_endings": [], "bonding": "shortest distance across 1.67 Å (Si–O, the film's atom first); contacts within 1.17 times their covalent radii and 0.7 Å of both atoms' shortest: Si–O 2.3 per nm² at 1.67 Å, N–Mg 4.6 per nm² at 2.08–2.25 Å", "structure": {"cell_A": [[2.959, 5.918, 0.0], [-5.918, 2.959, 0.0], [0.0, 0.0, 50.4]], "symbols": "Mg O Mg O Mg O Mg O Mg O Mg O Mg O Mg O Mg O Mg O Mg O Mg O Mg O Mg O Mg O Mg O Mg O Mg O Mg O Mg O Mg O Mg O Mg O Mg O Mg O Mg O Mg O Mg O Mg O Mg O Mg O Mg O Mg O Mg O Mg O Mg O Mg O Mg O Mg O Mg O Mg O Mg O Mg O Mg O Mg O N C N Si N N C C N N Si N N C C N N Si N N C C N N Si N N C C N N Si N N C C N N Si N C N", "substrate_atoms": 90, "positions_from_the_learned_potential_A": [[-2.96, 2.96, 6.73], [-1.48, 4.44, 6.71], [-1.48, 4.44, 8.81], [-2.96, 2.96, 8.83], [-0.0, 5.92, 10.91], [-1.48, 4.44, 10.93], [-1.48, 4.44, 13.01], [-2.96, 5.92, 13.01], [-2.96, 2.96, 15.1], [-1.48, 4.44, 15.1], [-1.48, 4.44, 17.19], [-0.0, 2.96, 17.19], [-2.96, 2.96, 19.31], [-1.48, 4.44, 19.26], [-1.48, 4.43, 21.41], [-2.96, 2.96, 21.35], [-2.98, 2.97, 23.62], [-1.45, 4.46, 23.44], [-2.96, 5.92, 6.73], [-1.48, 7.4, 6.71], [-1.48, 7.4, 8.81], [-2.96, 5.92, 8.83], [-2.96, 2.96, 10.91], [-1.48, 7.4, 10.93], [-1.48, 7.4, 13.01], [-2.96, 8.88, 13.01], [-2.96, 5.92, 15.1], [-1.48, 7.4, 15.1], [-1.48, 7.4, 17.19], [-0.0, 5.92, 17.19], [-2.96, 5.92, 19.31], [-1.48, 7.4, 19.26], [-1.47, 7.4, 21.41], [-2.96, 5.92, 21.35], [-2.94, 5.9, 23.46], [-1.49, 7.39, 23.46], [2.96, 5.92, 6.73], [-4.44, 4.44, 6.71], [-4.44, 4.44, 8.81], [2.96, 5.92, 8.83], [-2.96, 5.92, 10.91], [-4.44, 4.44, 10.93], [-4.44, 4.44, 13.01], [0.0, 2.96, 13.01], [0.0, 0.0, 15.1], [-4.44, 4.44, 15.1], [-4.44, 4.44, 17.19], [-2.96, 2.96, 17.19], [2.96, 5.92, 19.31], [-4.44, 4.44, 19.26], [-4.43, 4.43, 21.41], [-2.96, 8.87, 21.36], [-5.9, 2.96, 23.47], [-4.44, 4.45, 23.45], [-0.0, 2.96, 6.73], [1.48, 4.44, 6.71], [1.48, 4.44, 8.81], [-0.0, 2.96, 8.83], [2.96, 5.92, 10.91], [1.48, 4.44, 10.93], [1.48, 4.44, 13.01], [0.0, 5.92, 13.01], [0.0, 2.96, 15.1], [1.48, 4.44, 15.1], [1.48, 4.44, 17.19], [-2.96, 5.92, 17.19], [0.0, 2.96, 19.31], [1.48, 4.44, 19.26], [1.48, 4.44, 21.41], [0.01, 2.96, 21.36], [0.0, 2.94, 23.53], [1.49, 4.44, 23.53], [-0.0, 5.92, 6.73], [-1.48, 1.48, 6.71], [-1.48, 1.48, 8.81], [-0.0, 5.92, 8.83], [-0.0, 2.96, 10.91], [-1.48, 1.48, 10.93], [-1.48, 1.48, 13.01], [-2.96, 2.96, 13.01], [0.0, 5.92, 15.1], [-1.48, 1.48, 15.1], [-1.48, 1.48, 17.19], [2.96, 5.92, 17.19], [0.0, 5.92, 19.31], [-1.48, 1.48, 19.26], [-1.48, 1.49, 21.42], [0.01, 5.92, 21.35], [-0.0, 5.93, 23.48], [-1.47, 1.46, 23.45], [1.57, 5.66, 43.69], [2.52, 5.14, 43.23], [-2.38, 7.47, 42.7], [-4.15, 2.25, 41.87], [0.05, 7.35, 41.16], [-4.03, 3.88, 41.6], [0.52, 6.29, 40.79], [-3.84, 4.84, 40.89], [1.06, 5.33, 40.35], [-3.64, 5.8, 40.21], [1.63, 4.13, 39.31], [-3.07, 7.74, 38.38], [0.38, 3.54, 38.39], [-2.08, 7.86, 37.7], [-0.61, 3.43, 37.7], [-4.06, 2.08, 37.01], [-1.59, 3.31, 37.01], [-2.83, 2.69, 36.05], [-2.2, 1.45, 35.09], [-3.44, 3.92, 35.08], [0.87, 6.38, 34.41], [-3.57, 4.91, 34.41], [0.99, 5.4, 33.71], [-3.69, 5.9, 33.73], [1.62, 4.16, 32.75], [-3.07, 7.74, 31.79], [0.38, 3.54, 31.79], [-2.08, 7.86, 31.1], [-0.61, 3.43, 31.1], [-4.06, 2.08, 30.42], [-1.59, 3.31, 30.41], [-2.86, 2.76, 29.52], [-2.33, 1.53, 28.43], [-3.44, 4.11, 28.64], [0.48, 6.49, 27.75], [-3.77, 5.15, 28.19], [0.28, 5.54, 26.98], [-4.05, 6.3, 27.78], [0.58, 3.92, 26.92], [-0.37, 2.92, 26.06], [-1.65, 3.07, 25.94], [-2.81, 3.11, 25.79]], "relaxed_positions_A": [[-2.96, 2.96, 6.73], [-1.48, 4.44, 6.71], [-1.48, 4.44, 8.81], [-2.96, 2.96, 8.83], [-0.0, 5.92, 10.91], [-1.48, 4.44, 10.93], [-1.48, 4.44, 13.01], [-2.96, 5.92, 13.01], [-2.96, 2.96, 15.1], [-1.48, 4.44, 15.1], [-1.48, 4.44, 17.19], [0.0, 2.96, 17.19], [-2.96, 2.96, 19.31], [-1.48, 4.44, 19.3], [-1.48, 4.44, 21.42], [-2.96, 2.96, 21.4], [-2.98, 2.96, 23.62], [-1.4, 4.48, 23.42], [-2.96, 5.92, 6.73], [-1.48, 7.4, 6.71], [-1.48, 7.4, 8.81], [-2.96, 5.92, 8.83], [-2.96, 2.96, 10.91], [-1.48, 7.4, 10.93], [-1.48, 7.4, 13.01], [-2.96, 8.88, 13.01], [-2.96, 5.92, 15.1], [-1.48, 7.4, 15.1], [-1.48, 7.4, 17.19], [0.0, 5.92, 17.19], [-2.95, 5.91, 19.3], [-1.48, 7.39, 19.3], [-1.49, 7.4, 21.43], [-2.99, 5.95, 21.42], [-2.89, 5.84, 23.6], [-1.53, 7.4, 23.5], [2.96, 5.92, 6.73], [-4.44, 4.44, 6.71], [-4.44, 4.44, 8.81], [2.96, 5.92, 8.83], [-2.96, 5.92, 10.91], [-4.44, 4.44, 10.93], [-4.44, 4.44, 13.01], [0.0, 2.96, 13.01], [0.0, 0.0, 15.1], [-4.44, 4.44, 15.1], [-4.44, 4.44, 17.19], [-2.96, 2.96, 17.19], [2.97, 5.92, 19.3], [-4.44, 4.44, 19.3], [-4.43, 4.44, 21.43], [-2.99, 8.84, 21.42], [-5.86, 3.01, 23.56], [-4.44, 4.48, 23.48], [-0.0, 2.96, 6.73], [1.48, 4.44, 6.71], [1.48, 4.44, 8.81], [-0.0, 2.96, 8.83], [2.96, 5.92, 10.91], [1.48, 4.44, 10.93], [1.48, 4.44, 13.01], [0.0, 5.92, 13.01], [0.0, 2.96, 15.1], [1.48, 4.44, 15.1], [1.48, 4.44, 17.19], [-2.96, 5.92, 17.19], [-0.01, 2.95, 19.29], [1.48, 4.44, 19.26], [1.48, 4.43, 21.27], [0.03, 2.98, 21.41], [-0.09, 2.86, 23.56], [1.54, 4.44, 24.19], [-0.0, 5.92, 6.73], [-1.48, 1.48, 6.71], [-1.48, 1.48, 8.81], [-0.0, 5.92, 8.83], [-0.0, 2.96, 10.91], [-1.48, 1.48, 10.93], [-1.48, 1.48, 13.01], [-2.96, 2.96, 13.01], [0.0, 5.92, 15.1], [-1.48, 1.48, 15.1], [-1.48, 1.48, 17.19], [2.96, 5.92, 17.19], [-0.01, 5.93, 19.29], [-1.48, 1.48, 19.3], [-1.49, 1.48, 21.42], [0.03, 5.89, 21.4], [-0.05, 6.01, 23.53], [-1.48, 1.4, 23.44], [1.26, 5.91, 43.08], [2.21, 5.4, 42.62], [-2.69, 7.72, 42.09], [-4.47, 2.5, 41.26], [-0.27, 7.6, 40.56], [-4.35, 4.13, 41.0], [0.21, 6.54, 40.18], [-4.16, 5.09, 40.28], [0.74, 5.58, 39.75], [-3.96, 6.05, 39.6], [1.31, 4.38, 38.7], [-3.38, 7.99, 37.78], [0.06, 3.79, 37.78], [-2.4, 8.12, 37.09], [-0.93, 3.68, 37.09], [-4.38, 2.33, 36.41], [-1.91, 3.56, 36.4], [-3.14, 2.94, 35.44], [-2.52, 1.7, 34.48], [-3.76, 4.17, 34.48], [0.55, 6.63, 33.8], [-3.88, 5.16, 33.8], [0.67, 5.65, 33.11], [-4.0, 6.15, 33.12], [1.3, 4.41, 32.14], [-3.38, 7.99, 31.18], [0.06, 3.79, 31.18], [-2.4, 8.12, 30.49], [-0.93, 3.68, 30.49], [-4.38, 2.33, 29.81], [-1.91, 3.56, 29.8], [-3.13, 2.92, 28.86], [-2.56, 1.54, 28.04], [-3.69, 4.25, 27.96], [0.65, 6.57, 27.28], [-3.6, 5.2, 27.23], [0.93, 5.7, 26.48], [-3.5, 6.18, 26.49], [1.15, 4.16, 25.79], [-0.19, 3.15, 25.8], [-1.45, 3.19, 25.78], [-2.62, 3.1, 25.67]], "largest_force_eV_per_A": 0.059}, "notes_on_the_results": {"warnings": ["SiC₂N₄'s bare levels, and so the dipole, are those of its partly filled plane, and may be far from a real surface's. So may the line-up, where the crystals hardly bond.", "The joined cell has rearranged, moving an atom of N in SiC₂N₄ by 2.6 Å, and another search could end elsewhere.", "Alone, the slab of SiC₂N₄ has rearranged, moving an atom of N by 2.6 Å. Its bare levels are that slab's, and the work is measured against it."]}, "run_times": ["structure search with the learned potential PET-MAD and D3 (132 atoms): 280 s on 16 vCPUs (Intel Xeon).", "r²SCAN+rVV10 potentials and edges of a bulk crystal in our DFT code, 2 runs (2 to 14 atoms): 5 to 6 s each on 16 vCPUs (AMD EPYC, Intel Xeon).", "HSE06 band edges of a bulk crystal in our DFT code, 2 runs (2 to 14 atoms): 4 to 7 s each on 16 vCPUs (AMD EPYC).", "r²SCAN+rVV10 relaxation of a slab in our DFT code, 3 runs (42 to 132 atoms): 143 to 1,211 s each on 16 vCPUs (AMD EPYC, Intel Xeon).", "r²SCAN+rVV10 single point of a slab in our DFT code, 3 runs (42 to 132 atoms): 39 to 117 s each on 16 vCPUs (AMD EPYC, Intel Xeon)."]}